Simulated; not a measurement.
{"material": "amorphous Si₄₁Al₃₆Y₂₃ oxynitride with 39% N", "family": "silicate, aluminate and oxynitride glasses", "design": {"Al": 36, "Mg": 0, "Sr": 0, "La": 0, "Y": 23, "Sc": 0, "Ta": 0, "Ti": 0, "nitrogen": 39}, "nominal_atomic_percent": {"Si": 16.89, "Al": 14.83, "Y": 9.48, "O": 35.86, "N": 22.93}, "method": "One small cell of this glass, which a learned potential quenched from the melt. r²SCAN in the DFT code relaxed the atoms without spin, in a cell whose volume the potential had set, and HSE06 was run on the result. A gap lies between a cell's highest filled and lowest empty levels at Γ, so tail and defect states count. The formation energy is from the elements' crystals and O₂ and N₂ molecules, with no correction. The quench is many orders of magnitude faster than any real melt's, and the glass has no hydrogen or pores, so a deposited film may be denser or lighter. This composition may crystallise, unmix or lose nitrogen when it is really melted.", "check_against_measurements": "None of these values has been checked against measurements.", "atoms_in_the_cell": {"Al": 12, "N": 18, "O": 29, "Si": 13, "Y": 8}, "shows_crystalline_order": false, "formation_energy_ev_per_atom": -2.447, "r2scan_gap_ev": 3.236, "hse06_gap_ev": 4.132, "relaxation": {"converged": true, "steps": 8, "energy_change_ev": -0.13, "largest_force_left_ev_per_angstrom": 0.048}, "structure_from_the_learned_potential": {"cubic_cell_side_angstrom": 9.955, "positions_angstrom": {"Al": [[8.325, 8.632, 9.165], [5.521, 0.042, 8.948], [2.791, 3.131, 2.222], [3.638, 1.846, 6.873], [8.047, 1.707, 4.388], [3.69, 8.72, 7.329], [6.398, 8.779, 1.694], [5.93, 3.583, 2.881], [1.18, 0.421, 8.094], [4.726, 6.783, 9.906], [2.079, 5.372, 9.944], [2.956, 2.469, 9.599]], "N": [[1.963, 3.633, 0.644], [7.399, 3.364, 4.018], [5.22, 9.882, 0.836], [1.172, 8.944, 2.185], [4.646, 5.182, 6.182], [3.341, 6.233, 0.976], [8.194, 8.963, 1.014], [2.228, 0.734, 9.596], [4.188, 2.507, 5.255], [1.674, 6.07, 3.183], [6.294, 8.409, 3.614], [4.078, 4.468, 3.252], [8.225, 6.895, 8.702], [3.574, 7.615, 3.439], [3.671, 3.189, 8.084], [5.301, 5.473, 8.717], [5.54, 1.767, 2.96], [2.861, 1.201, 2.314]], "O": [[6.665, 1.055, 5.375], [2.601, 5.604, 8.247], [9.015, 0.508, 3.487], [0.161, 0.982, 1.348], [4.369, 0.401, 7.557], [9.165, 4.494, 2.244], [4.713, 8.041, 5.985], [4.234, 0.037, 4.557], [1.241, 8.502, 4.783], [9.937, 2.039, 8.36], [7.57, 5.995, 3.665], [6.552, 4.371, 1.46], [8.316, 4.224, 9.191], [9.544, 9.399, 8.027], [9.722, 4.76, 4.757], [1.963, 8.773, 7.414], [9.356, 1.88, 5.611], [6.932, 9.159, 8.181], [8.044, 7.633, 5.721], [6.077, 7.183, 1.003], [9.919, 5.388, 7.261], [2.225, 4.43, 5.346], [1.396, 3.187, 3.389], [6.498, 1.632, 8.728], [4.624, 8.083, 8.671], [4.385, 2.532, 0.78], [0.312, 5.699, 9.917], [8.981, 7.953, 3.184], [1.906, 1.363, 6.577]], "Si": [[8.436, 4.587, 3.702], [3.4, 6.065, 2.633], [4.008, 4.878, 7.744], [5.23, 1.359, 4.564], [4.749, 8.43, 4.37], [9.348, 9.375, 2.222], [3.929, 4.198, 5.057], [4.542, 1.139, 1.745], [7.697, 7.599, 4.132], [9.173, 5.545, 8.684], [1.235, 4.696, 4.023], [1.747, 0.384, 1.237], [1.808, 7.825, 3.389]], "Y": [[8.022, 1.055, 7.351], [6.277, 6.945, 7.234], [7.98, 6.152, 1.215], [1.329, 0.855, 4.349], [9.787, 3.043, 0.572], [6.057, 3.568, 9.495], [0.239, 7.613, 6.642], [0.649, 3.355, 6.722]]}}, "structure_relaxed_by_dft": {"cubic_cell_side_angstrom": 9.955, "positions_angstrom": {"Al": [[8.321, 8.63, 9.156], [5.534, 0.069, 8.931], [2.809, 3.144, 2.193], [3.631, 1.827, 6.861], [8.055, 1.71, 4.374], [3.705, 8.693, 7.326], [6.404, 8.797, 1.673], [5.936, 3.614, 2.904], [1.198, 0.367, 8.087], [4.737, 6.764, 9.916], [2.068, 5.395, 0.001], [2.918, 2.463, 9.57]], "N": [[1.934, 3.638, 0.621], [7.403, 3.37, 4.037], [5.244, 9.916, 0.818], [1.193, 8.961, 2.233], [4.624, 5.193, 6.179], [3.359, 6.212, 0.989], [8.215, 8.965, 1.004], [2.203, 0.73, 9.595], [4.209, 2.507, 5.267], [1.687, 6.064, 3.189], [6.309, 8.416, 3.595], [4.074, 4.471, 3.27], [8.227, 6.896, 8.673], [3.582, 7.613, 3.442], [3.562, 3.194, 8.035], [5.278, 5.45, 8.722], [5.555, 1.791, 2.939], [2.862, 1.217, 2.302]], "O": [[6.671, 1.052, 5.339], [2.593, 5.635, 8.259], [9.019, 0.485, 3.495], [0.164, 0.968, 1.373], [4.362, 0.386, 7.552], [9.157, 4.541, 2.26], [4.725, 8.046, 5.967], [4.237, 0.037, 4.508], [1.241, 8.46, 4.815], [9.913, 2.049, 8.367], [7.536, 5.991, 3.704], [6.53, 4.417, 1.491], [8.306, 4.26, 9.271], [9.555, 9.392, 8.024], [9.725, 4.767, 4.758], [1.974, 8.719, 7.452], [9.368, 1.887, 5.594], [6.941, 9.18, 8.185], [8.078, 7.634, 5.709], [6.088, 7.201, 0.996], [9.913, 5.333, 7.307], [2.217, 4.395, 5.336], [1.386, 3.2, 3.333], [6.488, 1.662, 8.675], [4.659, 8.06, 8.657], [4.353, 2.563, 0.766], [0.308, 5.753, 9.937], [8.968, 7.916, 3.137], [1.906, 1.299, 6.551]], "Si": [[8.431, 4.601, 3.718], [3.409, 6.056, 2.643], [3.976, 4.88, 7.735], [5.226, 1.365, 4.54], [4.766, 8.434, 4.357], [9.37, 9.374, 2.218], [3.919, 4.194, 5.057], [4.553, 1.172, 1.717], [7.708, 7.601, 4.129], [9.174, 5.548, 8.721], [1.229, 4.684, 4.018], [1.748, 0.394, 1.236], [1.818, 7.806, 3.422]], "Y": [[8.011, 1.042, 7.336], [6.259, 6.924, 7.25], [7.998, 6.197, 1.24], [1.336, 0.84, 4.302], [9.776, 3.042, 0.621], [6.071, 3.591, 9.537], [0.234, 7.562, 6.689], [0.684, 3.317, 6.759]]}}, "run_times": ["a learned potential's quench at 7 K/ps in LAMMPS, 4 melts to a run, 4 runs (398 atoms): 4,064 to 5,175 s each on 4 vCPUs (AMD EPYC).", "a learned potential's quench of 6 small cells in LAMMPS (80 atoms): 308 s on 4 vCPUs (AMD EPYC).", "r²SCAN relaxation, 6 runs (78 to 80 atoms): 30 to 66 s each on 16 vCPUs (Intel Xeon).", "r²SCAN single point, 6 runs (78 to 80 atoms): 6 to 21 s each on 16 vCPUs (AMD EPYC, Intel Xeon).", "HSE06 single point, 6 runs (78 to 80 atoms): 20 to 33 s each on 16 vCPUs (Intel Xeon)."]}